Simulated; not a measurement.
{"series": "The size of Ag on a site of Ge in crystals with a gap, at the charge 0", "what_changes": "the host", "about": "These values are gathered from the members' own records, and the series may have further members that aren't given here. A pair of members is compared in the methods that have both. The methods disagree on it if two put it in opposite orders, each by more than any stated margin, and it's otherwise too close to tell if one is within that margin. Signs are counted likewise. A percentage is null where the mean size is within the margin. Agreement between methods doesn't show that they're right.", "quantities": [{"quantity": "the relaxation volume, in Å³", "methods_and_checks": ["Plane-wave PAW DFT, from supercells' stresses, with each method on its own lattice. Against measurements, and as a share of their mean size, HSE06 missed the volumes of 12 dopants in Si, Ge, GaAs and diamond by 20% on average, the pressure shifts of 16 levels in Si, Ge, GaAs and InP by 19%, and the traceless dipoles of 6 defects in Si and diamond by 26%, with every clear sign right. Most of those levels' shifts are largely the band's own. No other host was checked, and so no oxide or nitride."], "members": [{"member": "germanium", "note": "This volume may depend on the supercell."}, {"member": "rutile GeO2", "HSE06": 8.0, "DD-r²SCAN": 7.7, "r²SCAN": 8.5}]}]}